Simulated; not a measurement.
{"material": "Pmn2₁ Cu₂MgSiS₄(010) on Pmn2₁ Cu₂HgSiS₄(010)", "family": "junctions of semiconductors and insulators", "design": {"substrate": "Cu2HgSiS4", "film": "Cu2MgSiS4", "fit": 1}, "method": "One abrupt interface between two stoichiometric slabs in vacuum, at 0 K, with the film strained to the substrate. Indices are on the axes of each space group's standard setting. Each crystal was relaxed beforehand in r²SCAN+rVV10 in VASP. The learned potential PET-MAD ranked its faces and endings, and with D3 chose the arrangement, and but for magnetic metals and some other magnets set the film's thinning and inner displacements and each slab's far face, which DFT holds as they are. r²SCAN+rVV10 in our DFT code (PAW, 480 eV, dipole correction) relaxed up to 6 Å on each side of the interface, and the same atoms of each slab alone, for up to three pairs of endings. The values are those of the pair with the highest work of separation less the cost of its two cuts, which is the potential's less what the bare slabs gain in DFT. Band edges are those of the unstrained bulk crystals in HSE06, plus any spin–orbit shift from r²SCAN in VASP, lined up by the atoms' potentials in each slab's middle, and followed to the interface along any field there.", "check_against_measurements": {"summary": "The valence offsets were compared with published measurements on 103 pairs, whatever face was measured, and the conduction offsets on 40, many of them derived from measured gaps. They were 0.91 and 0.93 eV off (root mean square). Half of the valence offsets were within 0.38 eV, but 19 missed by over 1 eV, and the worst by 3.9 eV. Sorted afterwards, those with a face that is said to be made neutral by a partly filled plane, or with a warning of a field, did no better than predicting no change, and those with a gap of over 6 eV were about 1.2 eV off. The work and the dipole are unchecked. About a fifth of the library was added after this comparison: most of its magnets, ordered alloys and semimetals, every crystal of over 24 atoms, and those with Pr, Nd or a noble gas.", "properties": {"valence offset": {"bar": "missed, with a mean error in a change of 0.92 eV, against a bar of 0.35 and 1.76 for predicting no change", "least_change_taken_as_resolved": "0.95 eV"}, "conduction offset": {"bar": "missed, with a mean error in a change of 0.70 eV, against a bar of 0.35 and 1.42 for predicting no change", "least_change_taken_as_resolved": "0.95 eV"}}}, "warnings": ["Nothing tests how far the two crystals would react in time, or whether this interface could be grown. Other faces, endings or oxygen contents can give very different values."], "substrate": {"formula": "Cu2HgSiS4", "space_group": "Pmn2_1", "lattice_lengths_A": [7.58, 6.42, 6.249], "face": "(010)", "cells_in_the_ending": 1, "outer_planes_before_relaxing": "Cu₂S₂, SiS at 0.9 Å, HgS at 1.2 Å", "on_the_relaxed_bare_face": "each element's outermost atom lies at a depth of 0.0 Å for S, 0.8 Å for Cu, 1.0 Å for Si and 1.2 Å for Hg", "hse06_gap_eV": 1.64, "r2scan_rvv10_gap_without_spin_orbit_coupling_eV": 0.74, "spin_orbit_coupling_included": true, "bare_ionisation_energy_eV": 5.91, "bare_electron_affinity_eV": 4.27}, "film": {"formula": "Cu2MgSiS4", "space_group": "Pmn2_1", "lattice_lengths_A": [7.507, 6.385, 6.154], "face": "(010)", "cells_in_the_ending": 1, "outer_planes_before_relaxing": "Cu₂S₂, MgSiS at 1.0 Å, S at 1.3 Å", "on_the_relaxed_bare_face": "each element's outermost atom lies at a depth of 0.0 Å for S, 0.6 Å for Cu, 1.0 Å for Si and 1.2 Å for Mg", "note": "The lattice lengths are the unstrained crystal's, and the bare levels the strained film's.", "hse06_gap_eV": 3.11, "r2scan_rvv10_gap_without_spin_orbit_coupling_eV": 2.24, "spin_orbit_coupling_included": true, "bare_ionisation_energy_eV": 6.01, "bare_electron_affinity_eV": 2.9}, "fit": "1 cell of Cu₂MgSiS₄(010) on 1 of Cu₂HgSiS₄(010), with [001] along [001], in 47.4 Å² and 112 atoms; the film is strained by +1.6% and +1.0% in the plane and −1.1% along its normal", "values": {"valence_offset_eV": -0.09, "conduction_offset_eV": 1.37, "work_of_separation_J_per_m2": 0.77, "shortest_distance_across_A": 2.3, "interface_dipole_eV": 0.0, "alignment": "between types I and II, as the two valence edges are nearly level"}, "standard_errors": {}, "definitions": {"valence_offset_eV": "The film's valence edge less the substrate's.", "conduction_offset_eV": "The film's conduction edge less the substrate's.", "work_of_separation_J_per_m2": "The energy to part the interface into two relaxed slabs, with the film still strained.", "shortest_distance_across_A": "The shortest distance between an atom of the substrate and one of the film.", "interface_dipole_eV": "How far joining raises the film's levels against the substrate's, from where a common vacuum level puts them."}, "search": ["the learned potential PET-MAD, with D3's dispersion, relaxed 32 placings, and has a work of separation of 0.79 J/m² for this one", "Cu₂HgSiS₄ ends, before relaxing and in one cell of its face, in Cu₂S₂, SiS at 0.9 Å, HgS at 1.2 Å", "Cu₂MgSiS₄ ends, before relaxing and in one cell of its face, in Cu₂S₂, MgSiS at 1.0 Å, S at 1.3 Å"], "other_endings": [], "bonding": "shortest distance across 2.30 Å (Cu–S, the film's atom first); contacts within 1.17 times their covalent radii and 0.7 Å of both atoms' shortest: Cu–S 4.2 per nm² at 2.30–2.31 Å, S–Cu 4.2 per nm² at 2.31 Å", "structure": {"cell_A": [[6.249, 0.0, 0.0], [0.0, 7.58, 0.0], [0.0, 0.0, 56.0]], "symbols": "S S Cu Cu S Si Hg S S Hg Si S Cu Cu S S S S Cu Cu S Si Hg S S Hg Si S Cu Cu S S S S Cu Cu S Si Hg S S Hg Si S Cu Cu S S S S Cu Cu S Si Hg S S Hg Si S Cu Cu S S S S Cu Cu S Si Mg S S Mg Si S Cu Cu S S S S Cu Cu S Si Mg S S Mg Si S Cu Cu S S S S Cu Cu S Si Mg S S Mg Si S Cu Cu S S", "substrate_atoms": 64, "positions_from_the_learned_potential_A": [[5.37, 1.7, 6.72], [5.36, 5.9, 6.71], [3.3, 1.82, 7.48], [3.29, 5.77, 7.47], [2.04, 0.01, 7.35], [6.17, 0.01, 7.72], [6.19, 3.81, 7.89], [2.5, 3.79, 8.11], [5.73, 0.0, 9.84], [3.18, 0.0, 9.81], [3.1, 3.8, 10.17], [5.23, 3.79, 10.33], [0.0, 1.87, 11.03], [0.0, 5.71, 11.02], [2.28, 2.07, 11.14], [2.28, 5.52, 11.13], [5.4, 1.69, 13.16], [5.4, 5.89, 13.16], [3.13, 1.91, 13.26], [3.13, 5.67, 13.26], [2.11, 0.0, 13.99], [6.22, 0.0, 14.19], [0.04, 3.79, 14.37], [2.58, 3.79, 14.44], [5.7, 0.0, 16.27], [3.17, 0.0, 16.34], [3.1, 3.79, 16.52], [5.23, 3.79, 16.72], [0.01, 1.88, 17.45], [0.01, 5.7, 17.45], [2.28, 2.1, 17.55], [2.28, 5.48, 17.55], [5.4, 1.69, 19.58], [5.4, 5.89, 19.58], [3.13, 1.91, 19.68], [3.13, 5.67, 19.68], [2.11, 0.0, 20.41], [6.22, 0.0, 20.61], [0.04, 3.79, 20.79], [2.58, 3.79, 20.86], [5.7, 0.0, 22.69], [3.17, 0.0, 22.76], [3.1, 3.79, 22.94], [5.23, 3.79, 23.14], [0.01, 1.88, 23.87], [0.01, 5.7, 23.87], [2.28, 2.1, 23.96], [2.28, 5.48, 23.96], [5.41, 1.69, 26.0], [5.4, 5.89, 26.0], [3.14, 1.9, 26.08], [3.14, 5.67, 26.08], [2.11, 7.58, 26.81], [6.24, 0.0, 27.02], [0.06, 3.79, 27.19], [2.59, 3.78, 27.25], [5.73, 7.58, 29.11], [3.2, 0.0, 29.13], [3.11, 3.79, 29.34], [5.24, 3.79, 29.52], [0.02, 1.89, 30.27], [0.02, 5.68, 30.27], [2.29, 2.09, 30.34], [2.29, 5.49, 30.34], [2.34, 2.05, 49.29], [2.34, 5.52, 49.29], [0.23, 1.93, 48.62], [0.23, 5.63, 48.62], [5.23, 3.78, 48.44], [3.06, 3.78, 48.28], [3.01, 7.57, 48.11], [5.52, 7.57, 48.02], [2.43, 3.79, 46.21], [6.2, 3.79, 46.14], [6.19, 7.58, 45.97], [2.08, 7.58, 45.84], [3.11, 1.91, 45.09], [3.1, 5.66, 45.09], [5.4, 1.73, 44.99], [5.39, 5.84, 44.99], [2.27, 2.05, 42.93], [2.27, 5.51, 42.93], [6.23, 1.87, 42.84], [6.24, 5.7, 42.84], [5.2, 3.78, 42.05], [3.05, 3.78, 41.93], [3.05, 7.57, 41.79], [5.53, 7.57, 41.72], [2.4, 3.78, 39.89], [6.18, 3.78, 39.82], [6.18, 7.57, 39.68], [2.08, 7.57, 39.56], [3.11, 1.91, 38.77], [3.11, 5.66, 38.77], [5.4, 1.73, 38.68], [5.4, 5.84, 38.68], [2.28, 2.06, 36.62], [2.28, 5.52, 36.62], [6.24, 1.89, 36.53], [6.24, 5.68, 36.53], [5.21, 3.79, 35.74], [3.06, 3.79, 35.62], [3.07, 7.58, 35.49], [5.54, 7.58, 35.45], [2.41, 3.79, 33.58], [6.19, 3.79, 33.52], [6.19, 7.58, 33.41], [2.08, 7.58, 33.26], [3.11, 1.91, 32.49], [3.11, 5.67, 32.49], [5.4, 1.72, 32.4], [5.4, 5.86, 32.4]], "relaxed_positions_A": [[5.37, 1.7, 6.72], [5.36, 5.9, 6.71], [3.3, 1.82, 7.48], [3.29, 5.77, 7.47], [2.04, 0.01, 7.35], [6.17, 0.01, 7.72], [6.19, 3.81, 7.89], [2.5, 3.79, 8.11], [5.73, 0.0, 9.84], [3.18, 0.0, 9.81], [3.1, 3.8, 10.17], [5.23, 3.79, 10.33], [0.0, 1.87, 11.03], [0.0, 5.71, 11.02], [2.28, 2.07, 11.14], [2.28, 5.52, 11.13], [5.4, 1.69, 13.16], [5.4, 5.89, 13.16], [3.13, 1.91, 13.26], [3.13, 5.67, 13.26], [2.11, 0.0, 13.99], [6.22, 0.0, 14.19], [0.04, 3.79, 14.37], [2.58, 3.79, 14.44], [5.7, 0.0, 16.27], [3.17, 0.0, 16.34], [3.1, 3.79, 16.52], [5.23, 3.79, 16.72], [0.01, 1.88, 17.45], [0.01, 5.7, 17.45], [2.28, 2.1, 17.55], [2.28, 5.48, 17.55], [5.4, 1.69, 19.58], [5.4, 5.89, 19.58], [3.13, 1.91, 19.68], [3.13, 5.67, 19.68], [2.11, 0.0, 20.41], [6.22, 0.0, 20.61], [0.04, 3.79, 20.79], [2.58, 3.79, 20.86], [5.7, 0.0, 22.69], [3.17, 0.0, 22.76], [3.1, 3.79, 22.94], [5.23, 3.79, 23.14], [0.01, 1.88, 23.87], [0.01, 5.7, 23.87], [2.28, 2.1, 23.96], [2.28, 5.48, 23.96], [5.41, 1.69, 26.0], [5.4, 5.89, 26.0], [3.14, 1.9, 26.08], [3.14, 5.67, 26.08], [2.11, 7.58, 26.81], [6.24, 0.0, 27.02], [0.06, 3.79, 27.19], [2.59, 3.78, 27.25], [5.73, 7.58, 29.11], [3.2, 0.0, 29.13], [3.11, 3.79, 29.34], [5.24, 3.79, 29.52], [0.02, 1.89, 30.27], [0.02, 5.68, 30.27], [2.29, 2.09, 30.34], [2.29, 5.49, 30.34], [2.34, 2.05, 49.29], [2.34, 5.52, 49.29], [0.23, 1.93, 48.62], [0.23, 5.63, 48.62], [5.23, 3.78, 48.44], [3.06, 3.78, 48.28], [3.01, 7.57, 48.11], [5.52, 7.57, 48.02], [2.43, 3.79, 46.21], [6.2, 3.79, 46.14], [6.19, 7.58, 45.97], [2.08, 7.58, 45.84], [3.11, 1.91, 45.09], [3.1, 5.66, 45.09], [5.4, 1.73, 44.99], [5.39, 5.84, 44.99], [2.27, 2.05, 42.93], [2.27, 5.51, 42.93], [6.23, 1.87, 42.84], [6.24, 5.7, 42.84], [5.2, 3.78, 42.05], [3.05, 3.78, 41.93], [3.05, 7.57, 41.79], [5.53, 7.57, 41.72], [2.4, 3.78, 39.89], [6.18, 3.78, 39.82], [6.18, 7.57, 39.68], [2.08, 7.57, 39.56], [3.11, 1.91, 38.77], [3.11, 5.66, 38.77], [5.4, 1.73, 38.68], [5.4, 5.84, 38.68], [2.28, 2.06, 36.62], [2.28, 5.52, 36.62], [6.24, 1.89, 36.53], [6.24, 5.68, 36.53], [5.21, 3.79, 35.74], [3.06, 3.79, 35.62], [3.07, 7.58, 35.49], [5.54, 7.58, 35.45], [2.41, 3.79, 33.58], [6.19, 3.79, 33.52], [6.19, 7.58, 33.41], [2.08, 7.58, 33.26], [3.11, 1.91, 32.49], [3.11, 5.67, 32.49], [5.4, 1.72, 32.4], [5.4, 5.86, 32.4]], "largest_force_eV_per_A": 0.076}, "run_times": ["structure search with the learned potential PET-MAD and D3 (112 atoms): 283 s on 16 vCPUs (AMD EPYC).", "r²SCAN+rVV10 potentials and edges of a bulk crystal in our DFT code, 2 runs (16 atoms): 8 to 19 s each on 16 vCPUs (AMD EPYC, Intel Xeon).", "HSE06 band edges of a bulk crystal in our DFT code, 2 runs (16 atoms): 9 to 22 s each on 16 vCPUs (AMD EPYC, Intel Xeon).", "r²SCAN+rVV10 relaxation of a slab in our DFT code, 3 runs (48 to 112 atoms): 57 to 115 s each on 16 vCPUs (AMD EPYC, Intel Xeon).", "r²SCAN+rVV10 single point of a slab in our DFT code, 3 runs (48 to 112 atoms): 44 to 164 s each on 16 vCPUs (Intel Xeon)."]}